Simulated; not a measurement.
{"formula": "Y5Sn3Se", "space_group": "P6_3/mcm", "property": "orbital make-up of the electronic states", "method": {"name": "r²SCAN, with Löwdin's projections of the states", "program": "our DFT code", "known_error": "In our tests on 61 crystals, our DFT code and VASP agreed within 0.05 eV on a centre and 1 point on a share nine times in ten, but another choice of orbitals often changes a share by 10 to 60% of itself, and typically moves a centre by 0.1 eV, or by 0.3 for an early metal's d and 0.7 for a metal's p."}, "notes": ["Our DFT code projects the states on free atoms' orbitals, made orthogonal by Löwdin's method, and our own script averages over energy, so counts and shares are approximate.", "A shell's centre is the mean energy of the middle 80% of its filled states, over all its element's atoms, and its marks are the means around their 10% and 90% points. Its count includes its share of the bonds, so a formally empty shell has one too.", "Energies are from the Fermi level, and states are counted down to −17 eV. A shell may have gaps between its marks, so its centre is a mean and needn't be a level. Weight in a distant band can pull a mark far out, and the centre too.", "Densities of states are of both spins, and are converged to about 5%, except beside narrow peaks and in dips. Those at the Fermi level are averaged over about 0.1 eV, so beside a steep edge they take in its tail.", "The rest of the states lies in shells that aren't named, such as most elements' outer s, or in no orbital, as between the atoms. Most metals' empty p shells aren't projected on, so their neighbours' counts and shares take in part of that weight.", "The d shell of Y is wide enough to take in part of the neighbours' states, so its weight in the filled states and at the Fermi level can be too high.", "These states are calculated without spin–orbit coupling, which would split Se 4p and Sn 5p."], "caution": "The crystal's structure or ground state is in some doubt; see the notes after the results.", "structure": {"cell": {"a": 9.085, "c": 6.772}, "sites": [["Y", "4d", "1/3", "2/3", 0], ["Y", "6g", 0.252, 0, 0.25], ["Sn", "6g", 0.6033, 0, 0.25], ["Se", "2b", 0, 0, 0]], "relaxed_in": "r²SCAN", "starting_structure": "a guess, made by putting other elements into another crystal's structure, and relaxing or resizing it with learned potentials"}, "values": {"filled_shells": {"Y 4d": {"electrons_per_atom": 2.0, "centre_eV": -2.35, "lower_mark_eV": -6.6, "upper_mark_eV": -0.5}, "Sn 5s": {"electrons_per_atom": 1.4, "centre_eV": -7.51, "lower_mark_eV": -8.2, "upper_mark_eV": -5.7}, "Sn 5p": {"electrons_per_atom": 3.2, "centre_eV": -2.09, "lower_mark_eV": -3.7, "upper_mark_eV": -1.0}, "Se 4p": {"electrons_per_atom": 4.5, "centre_eV": -4.57, "lower_mark_eV": -5.7, "upper_mark_eV": -2.5}}, "states_at_the_fermi_level_per_eV_per_atom": 0.52, "mean_states_per_eV_per_atom_in_ranges_from_the_fermi_level": {"−1.5 to 0 eV": 0.5, "−0.3 to 0 eV": 0.37, "0 to 0.3 eV": 0.68, "0 to 1.5 eV": 0.63}, "shares_at_the_fermi_level_percent": {"Y 4d": 88, "Sn 5p": 4, "Se 4p": 1, "the rest": 7}, "states_at_the_fermi_level_per_eV_per_atom_of_its_element": {"Y 4d": 0.82, "Sn 5s": 0.006, "Sn 5p": 0.064, "Se 4p": 0.05}}, "ground_state": {"method": "r²SCAN", "program": "our DFT code", "energy_above_hull_meV_per_atom": 0, "magnetic_order": "ferromagnetic", "kind_of_order_is_decided_in_this_method": false}, "notes_on_the_results": {"notes": ["Within 1.5 eV of the Fermi level the density of states, per eV and atom and averaged over about 0.1 eV, is highest (0.96) at −0.90 eV. It stays above half of that from −2.33 to −0.73 eV, which reaches beyond those 1.5 eV. Within 1.5 eV of the Fermi level it is lowest (0.12) at −0.40 eV.", "The remaining notes are on the crystal's structure and ground state.", "The magnetic order is undecided, since the lowest states are too close to rank with confidence. DFT often gives a metal weak moments that the real one lacks, so this one's may not be real."]}, "run_times": {"this_property": ["Our DFT code, r²SCAN single point with density of states, 2 runs (18 atoms, 810-point k-mesh for the density of states, spin-polarised): 96 s (150 k-points) and 2.3 min (392 k-points) on 16 vCPUs (AMD EPYC)."]}}